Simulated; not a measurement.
{"material": "F-43m HoNiSb(110) on Pnma PrScO₃(100)", "family": "junctions of semiconductors and insulators", "design": {"substrate": "PrScO3", "film": "HoNiSb", "fit": 1}, "method": "One abrupt interface between two stoichiometric slabs in vacuum, at 0 K, with the film strained to the substrate. Indices are on the axes of each space group's standard setting. Each crystal was relaxed beforehand in r²SCAN+rVV10 in VASP. The learned potential PET-MAD ranked its faces and endings, and with D3 chose the arrangement, and but for magnetic metals and some other magnets set the film's thinning and inner displacements and each slab's far face, which DFT holds as they are. r²SCAN+rVV10 in our DFT code (PAW, 480 eV, dipole correction) relaxed up to 6 Å on each side of the interface, and the same atoms of each slab alone, for up to three pairs of endings. The values are those of the pair with the highest work of separation less the cost of its two cuts, which is the potential's less what the bare slabs gain in DFT. Band edges are those of the unstrained bulk crystals in HSE06, plus any spin–orbit shift from r²SCAN in VASP, lined up by the atoms' potentials in each slab's middle, and followed to the interface along any field there.", "check_against_measurements": {"summary": "The valence offsets were compared with published measurements on 103 pairs, whatever face was measured, and the conduction offsets on 40, many of them derived from measured gaps. They were 0.91 and 0.93 eV off (root mean square). Half of the valence offsets were within 0.38 eV, but 19 missed by over 1 eV, and the worst by 3.9 eV. Sorted afterwards, those with a face that is said to be made neutral by a partly filled plane, or with a warning of a field, did no better than predicting no change, and those with a gap of over 6 eV were about 1.2 eV off. The work and the dipole are unchecked. About a fifth of the library was added after this comparison: most of its magnets, ordered alloys and semimetals, every crystal of over 24 atoms, and those with Pr, Nd or a noble gas.", "properties": {"valence offset": {"bar": "missed, with a mean error in a change of 0.92 eV, against a bar of 0.35 and 1.76 for predicting no change", "least_change_taken_as_resolved": "0.95 eV"}, "conduction offset": {"bar": "missed, with a mean error in a change of 0.70 eV, against a bar of 0.35 and 1.42 for predicting no change", "least_change_taken_as_resolved": "0.95 eV"}}}, "known_limit": "Where our DFT code holds a lanthanide's 4f shell in the core, it uses pslibrary's PAW files with an added f projector. That projector was set by agreement with VASP, so a repeat in VASP isn't wholly independent.", "warnings": ["The 4f electrons of Pr and Ho are held in the core, as for a trivalent atom, by pslibrary's PAW files with an added f projector that was set by agreement with VASP.", "In real PrScO₃, 4f levels can lie inside this gap, which may then be narrower by over 1 eV, with a higher valence edge, and neither code has them.", "Nothing tests how far the two crystals would react in time, or whether this interface could be grown. Other faces, endings or oxygen contents can give very different values."], "substrate": {"formula": "PrScO3", "space_group": "Pnma", "lattice_lengths_A": [5.805, 8.038, 5.608], "face": "(100)", "cells_in_the_ending": 1, "outer_planes_before_relaxing": "O₂, PrO at 0.9 Å, Sc₂O at 1.2 Å, Pr at 1.5 Å", "on_the_relaxed_bare_face": "each element's outermost atom lies at a depth of 0.0 Å for O, 0.7 Å for Pr and 0.9 Å for Sc", "hse06_gap_eV": 6.07, "r2scan_rvv10_gap_without_spin_orbit_coupling_eV": 4.87, "spin_orbit_coupling_included": true, "bare_ionisation_energy_eV": 7.08, "bare_electron_affinity_eV": 1.01}, "film": {"formula": "HoNiSb", "space_group": "F-43m", "lattice_lengths_A": [6.273, 6.273, 6.273], "face": "(110)", "cells_in_the_ending": 1, "outer_planes_before_relaxing": "HoNiSb, HoNiSb at 2.2 Å", "on_the_relaxed_bare_face": "each element's outermost atom lies at a depth of 0.0 Å for Sb, 0.1 Å for Ho and 0.3 Å for Ni", "note": "The lattice lengths are the unstrained crystal's, and the bare levels the strained film's.", "hse06_gap_eV": 0.41, "r2scan_rvv10_gap_without_spin_orbit_coupling_eV": 0.39, "spin_orbit_coupling_included": true, "bare_ionisation_energy_eV": 4.0, "bare_electron_affinity_eV": 3.59}, "fit": "3 cells of HoNiSb(110) on 2 of PrScO₃(100), with [1-1-2] along [010], in 90.2 Å² and 230 atoms; the film is strained by +4.6% and +3.2% in the plane and −2.4% along its normal", "values": {"valence_offset_eV": 3.53, "conduction_offset_eV": -2.12, "work_of_separation_J_per_m2": 1.27, "shortest_distance_across_A": 2.04, "interface_dipole_eV": 0.46, "alignment": "straddling (type I), with the lower conduction edge in HoNiSb and the higher valence edge in HoNiSb"}, "standard_errors": {}, "definitions": {"valence_offset_eV": "The film's valence edge less the substrate's.", "conduction_offset_eV": "The film's conduction edge less the substrate's.", "work_of_separation_J_per_m2": "The energy to part the interface into two relaxed slabs, with the film still strained.", "shortest_distance_across_A": "The shortest distance between an atom of the substrate and one of the film.", "interface_dipole_eV": "How far joining raises the film's levels against the substrate's, from where a common vacuum level puts them."}, "search": ["the learned potential PET-MAD, with D3's dispersion, relaxed 32 placings, and has a work of separation of 1.28 J/m² for this one", "PrScO₃ ends, before relaxing and in one cell of its face, in O₂, PrO at 0.9 Å, Sc₂O at 1.2 Å, Pr at 1.5 Å", "HoNiSb ends, before relaxing and in one cell of its face, in HoNiSb, HoNiSb at 2.2 Å", "the potential has no spin, and was given La in place of Pr and Y in place of Ho"], "other_endings": [], "bonding": "shortest distance across 2.04 Å (Ni–O, the film's atom first); contacts within 1.17 times their covalent radii and 0.7 Å of both atoms' shortest: Ni–O 1.1 per nm² at 2.04 Å, Ho–O 3.3 per nm² at 2.11–2.29 Å, Ni–Pr 1.1 per nm² at 3.04 Å, Ni–Sc 1.1 per nm² at 3.34 Å, Sb–Sc 2.2 per nm² at 3.40–3.48 Å, Sb–Pr 3.3 per nm² at 3.56–3.86 Å", "structure": {"cell_A": [[0.0, 8.038, 0.0], [-11.217, 0.0, 0.0], [0.0, 0.0, 56.0]], "symbols": "O O Pr O Sc Sc O Pr O O O O Pr O Sc Sc O Pr O O O O Pr O Sc Sc O Pr O O O O Pr O Sc Sc O Pr O O O O Pr O Sc Sc O Pr O O O O Pr O Sc Sc O Pr O O O O Pr O Sc Sc O Pr O O O O Pr O Sc Sc O Pr O O O O Pr O Sc Sc O Pr O O O O Pr O Sc Sc O Pr O O O O Pr O Sc Sc O Pr O O O O Pr O Sc Sc O Pr O O O O Pr O Sc Sc O Pr O O O O Pr O Sc Sc O Pr O O Ho Ni Sb Ho Ni Sb Ho Ni Sb Ho Ni Sb Ho Ni Sb Ho Ni Sb Ho Ni Sb Ho Ni Sb Ho Ni Sb Ho Ni Sb Ho Ni Sb Ho Ni Sb Ho Ni Sb Ho Ni Sb Ho Ni Sb Ho Ni Sb Ho Ni Sb Ho Ni Sb Ho Ni Sb Ho Ni Sb Ho Ni Sb Ho Ni Sb Ho Ni Sb Ho Ni Sb Ho Ni Sb Ho Ni Sb Ho Ni Sb Ho Ni Sb Ho Ni Sb Ho Ni Sb", "substrate_atoms": 140, "positions_from_the_learned_potential_A": [[-1.95, 3.91, 7.51], [-1.95, 0.11, 7.52], [-2.71, 6.03, 8.21], [-5.12, 2.01, 8.13], [-5.77, 0.1, 8.46], [-5.78, 3.92, 8.46], [-0.38, 6.03, 8.5], [-2.84, 2.01, 8.57], [-3.99, 4.41, 9.57], [-3.99, 7.64, 9.57], [-1.11, 3.62, 10.18], [-1.1, 0.39, 10.18], [-5.51, 6.03, 10.99], [-3.37, 2.01, 11.08], [-2.84, 0.02, 11.29], [-2.84, 4.01, 11.29], [-2.27, 6.03, 11.42], [-0.07, 2.01, 11.62], [-4.49, 4.46, 12.48], [-4.49, 7.6, 12.48], [-1.68, 3.58, 13.05], [-1.68, 0.44, 13.05], [-2.88, 6.03, 13.9], [-5.02, 2.01, 14.0], [-5.61, 0.0, 14.22], [-5.61, 4.02, 14.22], [-0.58, 6.03, 14.43], [-2.73, 2.01, 14.53], [-3.93, 4.46, 15.38], [-3.93, 7.6, 15.38], [-1.12, 3.58, 15.95], [-1.12, 0.44, 15.95], [-5.53, 6.03, 16.81], [-3.39, 2.01, 16.91], [-2.8, 0.0, 17.12], [-2.8, 4.02, 17.12], [-2.22, 6.03, 17.33], [-0.08, 2.01, 17.43], [-4.49, 4.46, 18.29], [-4.49, 7.6, 18.29], [-1.68, 3.58, 18.85], [-1.68, 0.44, 18.85], [-2.88, 6.03, 19.71], [-5.02, 2.01, 19.81], [-5.61, 0.0, 20.02], [-5.61, 4.02, 20.02], [-0.58, 6.03, 20.23], [-2.73, 2.01, 20.33], [-3.93, 4.46, 21.19], [-3.93, 7.6, 21.19], [-1.13, 3.62, 21.76], [-1.14, 0.39, 21.75], [-5.51, 6.01, 22.66], [-3.36, 2.01, 22.71], [-2.83, 0.02, 22.92], [-2.8, 3.99, 22.94], [-2.36, 6.03, 23.15], [-0.07, 2.0, 23.17], [-4.5, 4.2, 24.18], [-4.65, 7.83, 23.93], [-1.64, 3.55, 24.64], [-1.58, 0.41, 24.63], [-2.85, 6.07, 25.52], [-5.44, 2.05, 26.49], [-5.57, 7.98, 25.8], [-5.5, 4.1, 25.94], [-0.61, 6.04, 26.06], [-2.75, 1.95, 26.19], [-3.47, 4.21, 26.96], [-3.68, 7.97, 26.37], [-7.56, 3.91, 7.51], [-7.56, 0.11, 7.52], [-8.32, 6.03, 8.21], [-10.72, 2.01, 8.13], [-0.17, 0.1, 8.46], [-0.17, 3.92, 8.46], [-5.99, 6.03, 8.5], [-8.44, 2.01, 8.57], [-9.6, 4.41, 9.57], [-9.6, 7.64, 9.57], [-6.71, 3.62, 10.18], [-6.71, 0.39, 10.18], [-11.12, 6.03, 10.99], [-8.97, 2.01, 11.08], [-8.45, 0.02, 11.29], [-8.45, 4.01, 11.29], [-7.88, 6.03, 11.42], [-5.68, 2.01, 11.62], [-10.1, 4.46, 12.48], [-10.1, 7.6, 12.48], [-7.29, 3.58, 13.05], [-7.29, 0.44, 13.05], [-8.49, 6.03, 13.9], [-10.63, 2.01, 14.0], [0.0, 0.0, 14.22], [0.0, 4.02, 14.22], [-6.19, 6.03, 14.43], [-8.33, 2.01, 14.53], [-9.53, 4.46, 15.38], [-9.53, 7.6, 15.38], [-6.73, 3.58, 15.95], [-6.73, 0.44, 15.95], [-11.14, 6.03, 16.81], [-9.0, 2.01, 16.91], [-8.41, 0.0, 17.12], [-8.41, 4.02, 17.12], [-7.83, 6.03, 17.33], [-5.69, 2.01, 17.43], [-10.1, 4.46, 18.29], [-10.1, 7.6, 18.29], [-7.29, 3.58, 18.85], [-7.29, 0.44, 18.85], [-8.49, 6.03, 19.71], [-10.63, 2.01, 19.81], [0.0, 0.0, 20.02], [0.0, 4.02, 20.02], [-6.19, 6.03, 20.23], [-8.33, 2.01, 20.33], [-9.53, 4.46, 21.19], [-9.53, 7.6, 21.19], [-6.73, 3.6, 21.78], [-6.75, 0.45, 21.75], [-11.21, 6.04, 22.6], [-8.93, 2.02, 22.75], [-8.4, 8.04, 22.95], [-8.41, 4.04, 22.91], [-7.81, 6.03, 23.15], [-5.72, 2.01, 23.21], [-10.08, 4.5, 24.06], [-10.07, 7.55, 24.08], [-7.27, 3.63, 24.82], [-7.28, 0.53, 24.72], [-8.35, 5.95, 25.54], [-10.63, 2.0, 25.48], [-11.09, 7.97, 25.75], [-11.16, 4.1, 25.72], [-5.97, 6.04, 25.74], [-8.47, 2.09, 26.25], [-9.53, 4.29, 26.83], [-9.29, 7.77, 26.79], [-5.58, 5.84, 48.41], [-6.48, 3.13, 48.24], [-3.75, 3.23, 48.49], [-5.56, 1.8, 46.24], [-6.5, 7.19, 46.25], [-7.46, 4.51, 46.26], [-5.57, 5.83, 44.05], [-6.52, 3.19, 44.05], [-3.72, 3.17, 44.05], [-5.57, 1.81, 41.88], [-6.52, 7.21, 41.89], [-7.45, 4.51, 41.88], [-5.57, 5.83, 39.72], [-6.52, 3.19, 39.72], [-3.72, 3.17, 39.72], [-5.57, 1.81, 37.56], [-6.52, 7.21, 37.56], [-7.45, 4.51, 37.56], [-5.57, 5.83, 35.39], [-6.52, 3.19, 35.39], [-3.72, 3.17, 35.39], [-5.58, 1.8, 33.22], [-6.55, 7.23, 33.24], [-7.48, 4.49, 33.2], [-5.55, 5.85, 31.11], [-6.5, 3.2, 31.04], [-3.75, 3.19, 31.09], [-5.5, 1.9, 28.76], [-6.42, 7.25, 29.04], [-7.28, 4.6, 28.86], [-1.84, 0.48, 48.41], [-2.74, 5.8, 48.24], [-0.01, 5.91, 48.49], [-1.82, 4.48, 46.24], [-2.76, 1.83, 46.25], [-3.72, 7.19, 46.26], [-1.83, 0.47, 44.05], [-2.78, 5.87, 44.05], [-11.19, 5.85, 44.05], [-1.83, 4.49, 41.88], [-2.78, 1.85, 41.89], [-3.72, 7.19, 41.88], [-1.83, 0.47, 39.72], [-2.78, 5.87, 39.72], [-11.19, 5.85, 39.72], [-1.83, 4.49, 37.56], [-2.78, 1.85, 37.56], [-3.72, 7.19, 37.56], [-1.83, 0.47, 35.39], [-2.78, 5.87, 35.39], [-11.19, 5.85, 35.39], [-1.81, 4.47, 33.22], [-2.77, 1.86, 33.24], [-3.69, 7.18, 33.25], [-1.79, 0.42, 31.1], [-2.79, 5.84, 31.07], [-0.0, 5.75, 30.89], [-2.17, 4.51, 28.74], [-2.77, 1.77, 29.16], [-3.75, 7.3, 28.97], [-9.32, 3.16, 48.41], [-10.22, 0.45, 48.24], [-7.49, 0.55, 48.49], [-9.3, 7.16, 46.24], [-10.24, 4.51, 46.25], [-11.19, 1.84, 46.26], [-9.31, 3.15, 44.05], [-10.26, 0.51, 44.05], [-7.45, 0.49, 44.05], [-9.31, 7.17, 41.88], [-10.26, 4.53, 41.89], [-11.19, 1.83, 41.88], [-9.31, 3.15, 39.72], [-10.26, 0.51, 39.72], [-7.45, 0.49, 39.72], [-9.31, 7.17, 37.56], [-10.26, 4.53, 37.56], [-11.19, 1.83, 37.56], [-9.31, 3.15, 35.39], [-10.26, 0.51, 35.39], [-7.45, 0.49, 35.39], [-9.32, 7.16, 33.16], [-10.25, 4.52, 33.17], [-11.16, 1.83, 33.21], [-9.33, 3.17, 30.91], [-10.23, 0.57, 31.0], [-7.45, 0.56, 30.97], [-9.3, 7.18, 28.84], [-10.19, 4.49, 28.67], [-0.18, 1.85, 28.77]], "relaxed_positions_A": [[-1.95, 3.91, 7.51], [-1.95, 0.11, 7.52], [-2.71, 6.03, 8.21], [-5.12, 2.01, 8.13], [-5.77, 0.1, 8.46], [-5.78, 3.92, 8.46], [-0.38, 6.03, 8.5], [-2.84, 2.01, 8.57], [-3.99, 4.41, 9.57], [-3.99, 7.64, 9.57], [-1.11, 3.62, 10.18], [-1.1, 0.39, 10.18], [-5.51, 6.03, 10.99], [-3.37, 2.01, 11.08], [-2.84, 0.02, 11.29], [-2.84, 4.01, 11.29], [-2.27, 6.03, 11.42], [-0.07, 2.01, 11.62], [-4.49, 4.46, 12.48], [-4.49, 7.6, 12.48], [-1.68, 3.58, 13.05], [-1.68, 0.44, 13.05], [-2.88, 6.03, 13.9], [-5.02, 2.01, 14.0], [-5.61, 0.0, 14.22], [-5.61, 4.02, 14.22], [-0.58, 6.03, 14.43], [-2.73, 2.01, 14.53], [-3.93, 4.46, 15.38], [-3.93, 7.6, 15.38], [-1.12, 3.58, 15.95], [-1.12, 0.44, 15.95], [-5.53, 6.03, 16.81], [-3.39, 2.01, 16.91], [-2.8, 0.0, 17.12], [-2.8, 4.02, 17.12], [-2.22, 6.03, 17.33], [-0.08, 2.01, 17.43], [-4.49, 4.46, 18.29], [-4.49, 7.6, 18.29], [-1.68, 3.58, 18.85], [-1.68, 0.44, 18.85], [-2.88, 6.03, 19.71], [-5.02, 2.01, 19.81], [-5.61, 0.0, 20.02], [-5.61, 4.02, 20.02], [-0.58, 6.03, 20.23], [-2.73, 2.01, 20.33], [-3.93, 4.46, 21.19], [-3.93, 7.6, 21.19], [-1.14, 3.6, 21.74], [-1.15, 0.42, 21.73], [-5.48, 6.01, 22.62], [-3.41, 2.02, 22.71], [-2.83, 0.04, 22.92], [-2.8, 3.98, 22.94], [-2.33, 6.03, 23.13], [-0.07, 2.0, 23.2], [-4.49, 4.26, 24.17], [-4.65, 7.81, 23.92], [-1.62, 3.53, 24.62], [-1.56, 0.45, 24.6], [-2.84, 6.04, 25.48], [-5.39, 2.05, 26.42], [-5.55, 7.98, 25.8], [-5.49, 4.12, 25.95], [-0.62, 6.05, 26.02], [-2.74, 1.97, 26.14], [-3.46, 4.22, 26.93], [-3.66, 7.96, 26.34], [-7.56, 3.91, 7.51], [-7.56, 0.11, 7.52], [-8.32, 6.03, 8.21], [-10.72, 2.01, 8.13], [-0.17, 0.1, 8.46], [-0.17, 3.92, 8.46], [-5.99, 6.03, 8.5], [-8.44, 2.01, 8.57], [-9.6, 4.41, 9.57], [-9.6, 7.64, 9.57], [-6.71, 3.62, 10.18], [-6.71, 0.39, 10.18], [-11.12, 6.03, 10.99], [-8.97, 2.01, 11.08], [-8.45, 0.02, 11.29], [-8.45, 4.01, 11.29], [-7.88, 6.03, 11.42], [-5.68, 2.01, 11.62], [-10.1, 4.46, 12.48], [-10.1, 7.6, 12.48], [-7.29, 3.58, 13.05], [-7.29, 0.44, 13.05], [-8.49, 6.03, 13.9], [-10.63, 2.01, 14.0], [0.0, 0.0, 14.22], [0.0, 4.02, 14.22], [-6.19, 6.03, 14.43], [-8.33, 2.01, 14.53], [-9.53, 4.46, 15.38], [-9.53, 7.6, 15.38], [-6.73, 3.58, 15.95], [-6.73, 0.44, 15.95], [-11.14, 6.03, 16.81], [-9.0, 2.01, 16.91], [-8.41, 0.0, 17.12], [-8.41, 4.02, 17.12], [-7.83, 6.03, 17.33], [-5.69, 2.01, 17.43], [-10.1, 4.46, 18.29], [-10.1, 7.6, 18.29], [-7.29, 3.58, 18.85], [-7.29, 0.44, 18.85], [-8.49, 6.03, 19.71], [-10.63, 2.01, 19.81], [0.0, 0.0, 20.02], [0.0, 4.02, 20.02], [-6.19, 6.03, 20.23], [-8.33, 2.01, 20.33], [-9.53, 4.46, 21.19], [-9.53, 7.6, 21.19], [-6.72, 3.58, 21.77], [-6.75, 0.48, 21.73], [-11.19, 6.05, 22.59], [-8.95, 2.03, 22.71], [-8.39, 8.05, 22.94], [-8.41, 4.03, 22.91], [-7.78, 6.04, 23.1], [-5.75, 2.02, 23.28], [-10.09, 4.51, 24.02], [-10.06, 7.55, 24.06], [-7.24, 3.61, 24.77], [-7.27, 0.55, 24.7], [-8.35, 5.98, 25.45], [-10.58, 2.02, 25.47], [-11.08, 7.98, 25.76], [-11.13, 4.11, 25.72], [-6.0, 6.04, 25.78], [-8.43, 2.11, 26.28], [-9.48, 4.36, 26.74], [-9.3, 7.74, 26.78], [-5.6, 5.79, 48.25], [-6.5, 3.07, 48.08], [-3.77, 3.17, 48.33], [-5.58, 1.74, 46.08], [-6.52, 7.13, 46.09], [-7.47, 4.46, 46.1], [-5.59, 5.77, 43.89], [-6.54, 3.14, 43.89], [-3.73, 3.11, 43.89], [-5.59, 1.75, 41.72], [-6.54, 7.16, 41.73], [-7.47, 4.45, 41.72], [-5.59, 5.77, 39.56], [-6.54, 3.14, 39.56], [-3.73, 3.11, 39.56], [-5.59, 1.75, 37.39], [-6.54, 7.16, 37.4], [-7.47, 4.45, 37.39], [-5.59, 5.77, 35.23], [-6.54, 3.14, 35.23], [-3.73, 3.11, 35.23], [-5.59, 1.74, 33.1], [-6.56, 7.18, 33.11], [-7.5, 4.42, 33.08], [-5.6, 5.75, 31.01], [-6.52, 3.1, 30.97], [-3.78, 3.16, 31.0], [-5.5, 1.83, 28.7], [-6.39, 7.26, 28.95], [-7.31, 4.45, 28.8], [-1.86, 0.43, 48.25], [-2.76, 5.75, 48.08], [-0.03, 5.85, 48.33], [-1.84, 4.42, 46.08], [-2.78, 1.77, 46.09], [-3.74, 7.14, 46.1], [-1.85, 0.41, 43.89], [-2.8, 5.82, 43.89], [-11.21, 5.79, 43.89], [-1.85, 4.43, 41.72], [-2.8, 1.8, 41.73], [-3.73, 7.13, 41.72], [-1.85, 0.41, 39.56], [-2.8, 5.82, 39.56], [-11.21, 5.79, 39.56], [-1.85, 4.43, 37.39], [-2.8, 1.8, 37.4], [-3.73, 7.13, 37.39], [-1.85, 0.41, 35.23], [-2.8, 5.82, 35.23], [-11.21, 5.79, 35.23], [-1.82, 4.42, 33.09], [-2.78, 1.8, 33.1], [-3.73, 7.13, 33.11], [-1.76, 0.32, 31.0], [-2.8, 5.75, 31.0], [0.0, 5.69, 30.8], [-2.14, 4.5, 28.69], [-2.82, 1.75, 29.17], [-3.8, 7.26, 29.0], [-9.34, 3.11, 48.25], [-10.24, 0.39, 48.08], [-7.51, 0.5, 48.33], [-9.32, 7.1, 46.08], [-10.26, 4.45, 46.09], [-11.21, 1.78, 46.1], [-9.33, 3.09, 43.89], [-10.27, 0.46, 43.89], [-7.47, 0.43, 43.89], [-9.33, 7.11, 41.72], [-10.27, 4.48, 41.73], [-11.21, 1.77, 41.72], [-9.33, 3.09, 39.56], [-10.27, 0.46, 39.56], [-7.47, 0.43, 39.56], [-9.33, 7.11, 37.39], [-10.27, 4.48, 37.4], [-11.21, 1.77, 37.39], [-9.33, 3.09, 35.23], [-10.27, 0.46, 35.23], [-7.47, 0.43, 35.23], [-9.33, 7.1, 33.03], [-10.27, 4.46, 33.04], [-11.18, 1.78, 33.07], [-9.35, 3.08, 30.81], [-10.22, 0.42, 30.91], [-7.46, 0.5, 30.89], [-9.23, 7.05, 28.77], [-10.23, 4.41, 28.63], [-0.24, 1.82, 28.66]], "largest_force_eV_per_A": 0.053}, "notes_on_the_results": {"warnings": ["In the slab of HoNiSb, the elements' potentials have shifted from the bulk's by amounts that differ by 0.47 eV, and their mean places its edges."]}, "run_times": ["structure search with the learned potential PET-MAD and D3 (230 atoms): 480 s on 16 vCPUs (AMD EPYC).", "r²SCAN+rVV10 potentials and edges of a bulk crystal in our DFT code, 2 runs (3 to 20 atoms): 6 s each on 16 vCPUs (AMD EPYC).", "HSE06 band edges of a bulk crystal in our DFT code (20 atoms): 122 s on 60 vCPUs (AMD EPYC).", "HSE06 band edges of a bulk crystal in our DFT code (3 atoms): 23 s on 16 vCPUs (AMD EPYC).", "r²SCAN+rVV10 relaxation of a slab in our DFT code, 3 runs (90 to 230 atoms): 101 to 2,662 s each on 16 vCPUs (AMD EPYC, Intel Xeon).", "r²SCAN+rVV10 single point of a slab in our DFT code, 3 runs (90 to 230 atoms): 228 to 573 s each on 16 vCPUs (Intel Xeon)."]}